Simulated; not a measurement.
{"formula": "Cs2LiCrH6", "space_group": "P-3m1", "property": "magnetic ground state among collinear orders", "method": {"name": "r²SCAN", "program": "dft", "known_error": "On insulators without a U in our tests, it told rightly whether a magnet has a net moment or is an antiferromagnet in 124 of 135, missed measured ordered moments by 0.4 μB on average, and gave an order to 9 of 22 that really have none. Its competing phases and elements may have used any of our builds. Put on one zero, their energies agreed within 0.13 meV per atom in nine of ten, but about one magnetic run in fifty ended in another state."}, "notes": ["The moments are spins alone, and a site's is that within a sphere whose radius is about 0.4 of its atom's shortest bond."], "caution": "Some of these results are doubtful; see the notes after them.", "structure": {"cell": {"a": 6.257, "c": 5.012}, "sites": [["Cs", "2d", "1/3", "2/3", 0.2352], ["Li", "1a", 0, 0, 0], ["Cr", "1b", 0, 0, 0.5], ["H", "6i", 0.1274, 0.8726, 0.7139]], "relaxed_in": "r²SCAN", "starting_structure": "a guess, made by putting other elements into another crystal's structure, and relaxing or resizing it with learned potentials"}, "values": {"magnetic_order": "antiferromagnetic", "kind_of_order_is_decided_in_this_method": true, "net_moment_μB_per_formula_unit": 0.0, "site_moments_μB": {"Cr": [2.15, -2.15]}, "list_of_orders": [{"order": "the ground state's order (spins opposed in all of the Cr–Cr pairs at 5.01 Å and 2/3 at 6.26 Å)", "energy_meV_per_magnetic_atom": -0.8}, {"order": "spins opposed in all of the Cr–Cr pairs at 5.01 Å and none at 6.26 Å", "energy_meV_per_magnetic_atom": -0.5}, {"order": "spins opposed in none of the Cr–Cr pairs at 5.01 Å and 2/3 at 6.26 Å", "energy_meV_per_magnetic_atom": 0.0}, {"order": "parallel spins", "energy_meV_per_magnetic_atom": 0}]}, "ground_state": {"method": "r²SCAN", "program": "dft", "energy_above_hull_meV_per_atom": 0}, "notes_on_the_results": {"notes": ["By their coarse meshes of k-points, the list's energies can be several meV off.", "The lowest orders that were compared lie within 1 meV per magnetic atom of each other, so in this method the crystal would order only below about 10 K, if at all, unless other pairs of spins couple more strongly.", "Spins are opposed in all of the Cr–Cr pairs at 5.01 Å and in 2/3 at 6.26 Å. The spins form alternating (011) layers, 3.7 Å apart.", "This is the lowest state found from five collinear starts. The list's distances and energies, per Cr, are from rougher runs with fewer k-points, on the structure relaxed from parallel spins. With the full k-points, and relaxed only where that promised a gain, this state lies 0.8 meV per Cr below parallel spins. Relaxing this order promised next to no gain, so its structure is the one to which the parallel start relaxed. The list leaves out the state without moments, which lies at +2906.", "Without a U, the gap in r²SCAN of a compound with moments on an open d shell can be several times too narrow."]}}